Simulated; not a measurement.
{"series": "Adsorption of the hydrogen halides on bare anatase TiO₂(101), beyond DFT", "what_changes": "the halogen", "about": "These values are gathered from the members' own records, and the series may have further members that aren't given here. A pair of members is compared in the methods that have both. The methods disagree on it if two put it in opposite orders, each by more than any stated margin, and it's otherwise too close to tell if one is within that margin. Signs are counted likewise. A percentage is null where the mean size is within the margin. Agreement between methods doesn't show that they're right.", "quantities": [{"quantity": "adsorption energy, in eV", "methods_and_checks": ["Plane-wave PAW DFT, with one adsorbate in a periodic slab's cell. A learned potential proposed the poses, r²SCAN+rVV10 relaxed the best, and the other functionals took its lowest structure, which they relaxed again on metals and left as it was elsewhere, so another form may be lower in them. Each value is for the lowest structure found in which the adsorbate stays whole, counted from the clean slab and the free adsorbate, and is negative for binding. A member that reacted in every start, or in effect in its lowest structure, is missing. Reactions weren't searched for and no barrier was calculated, so a member with no remark on a lower product may be only metastable too. Members can also differ in their cell, as each one's coverage shows, and unlike surfaces in their slab's thickness and in how fully they're ended. The methods beyond DFT are single points on r²SCAN+rVV10's structures. The RPA takes the whole slab and PBEsol's orbitals, and rSE adds renormalised single excitations. A CCSD(T)-corrected value is RPA+rSE's on the slab, or failing that r²SCAN+rVV10's, plus CCSD(T)'s difference from it on a capped cluster."], "members": [{"member": "HF", "note": "0.9 per nm²; F bonded to the surface's Ti at 2.38 Å, hydrogen-bonded; in r²SCAN+rVV10 its class is unchecked against measurements; in RPA+rSE its class is unchecked against measurements", "RPA+rSE": -0.79, "RPA": -0.48, "r²SCAN+rVV10": -0.7, "rev-vdW-DF2": -0.57, "RPBE-D3": -0.5, "HSE06-D3": -0.56, "ωB97M-V": -0.63}, {"member": "HCl", "note": "0.9 per nm²; Cl bonded to the surface's Ti at 2.85 Å, hydrogen-bonded; in r²SCAN+rVV10 its class is unchecked against measurements; in RPA+rSE its class is unchecked against measurements", "RPA+rSE": -0.65, "RPA": -0.4, "r²SCAN+rVV10": -0.59, "rev-vdW-DF2": -0.49, "RPBE-D3": -0.44, "HSE06-D3": -0.57, "ωB97M-V": -0.53}, {"member": "HBr", "note": "0.9 per nm²; Br bonded to the surface's Ti at 3.02 Å; the search also met a lower product of a reaction, at -1.14 eV in r²SCAN+rVV10; in r²SCAN+rVV10 its class is unchecked against measurements; in RPA+rSE its class is unchecked against measurements", "RPA+rSE": -0.48, "RPA": -0.34, "r²SCAN+rVV10": -0.44, "rev-vdW-DF2": -0.35, "RPBE-D3": -0.32, "HSE06-D3": -0.48, "ωB97M-V": -0.43}], "agreement": {"margin": 0.05, "all methods": {"on_each_member's_sign": {"agree": 3, "disagree": 0}, "on_each_pair's_order": {"agree": 2, "disagree": 0, "too_close_to_tell": 1}}, "RPA against RPA+rSE": {"on_each_member's_sign": {"agree": 3, "disagree": 0}, "on_each_pair's_order": {"agree": 3, "disagree": 0}, "mean_difference": 0.233, "mean_absolute_difference_as_percent_of_the_mean_size": 36.5, "mean_absolute_difference_in_changes_between_members_as_percent_of_their_mean_size": 54.8}, "r²SCAN+rVV10 against RPA+rSE": {"on_each_member's_sign": {"agree": 3, "disagree": 0}, "on_each_pair's_order": {"agree": 3, "disagree": 0}, "mean_difference": 0.0633, "mean_absolute_difference_as_percent_of_the_mean_size": 9.9, "mean_absolute_difference_in_changes_between_members_as_percent_of_their_mean_size": 16.1}, "rev-vdW-DF2 against RPA+rSE": {"on_each_member's_sign": {"agree": 3, "disagree": 0}, "on_each_pair's_order": {"agree": 3, "disagree": 0}, "mean_difference": 0.17, "mean_absolute_difference_as_percent_of_the_mean_size": 26.6, "mean_absolute_difference_in_changes_between_members_as_percent_of_their_mean_size": 29.0}, "RPBE-D3 against RPA+rSE": {"on_each_member's_sign": {"agree": 3, "disagree": 0}, "on_each_pair's_order": {"agree": 3, "disagree": 0}, "mean_difference": 0.22, "mean_absolute_difference_as_percent_of_the_mean_size": 34.4, "mean_absolute_difference_in_changes_between_members_as_percent_of_their_mean_size": 41.9}, "HSE06-D3 against RPA+rSE": {"on_each_member's_sign": {"agree": 3, "disagree": 0}, "on_each_pair's_order": {"agree": 2, "disagree": 0, "too_close_to_tell": 1}, "mean_difference": 0.103, "mean_absolute_difference_as_percent_of_the_mean_size": 16.1, "mean_absolute_difference_in_changes_between_members_as_percent_of_their_mean_size": 74.2}, "ωB97M-V against RPA+rSE": {"on_each_member's_sign": {"agree": 3, "disagree": 0}, "on_each_pair's_order": {"agree": 3, "disagree": 0}, "mean_difference": 0.11, "mean_absolute_difference_as_percent_of_the_mean_size": 17.2, "mean_absolute_difference_in_changes_between_members_as_percent_of_their_mean_size": 35.5}}}]}